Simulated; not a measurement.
{"series": "Paramagnetic defects on a site of Si in 4H-SiC, at the charge +2", "what_changes": "what is there (a small v is a vacancy)", "about": "These values are gathered from the members' own records, and the series may have further members that aren't given here. A pair of members is compared in the methods that have both. The methods disagree on it if two put it in opposite orders, each by more than any stated margin, and it's otherwise too close to tell if one is within that margin. Signs are counted likewise. A percentage is null where the mean size is within the margin. Agreement between methods doesn't show that they're right.", "quantities": [{"quantity": "the principal hyperfine coupling of ¹³C, for the shell and along the axis where it's largest in HSE06, in MHz", "methods_and_checks": ["These are calculated by DFT in VASP, in HSE06, a dielectric-dependent PBE0, r²SCAN and PBEsol, all at HSE06's static structure, with no spin–orbit coupling. Even in the hybrids, a small isotropic part can be off by tens of per cent or more for that reason, as each record's tests on radicals show. Each cell has one k-point. For the same spin density a coupling goes as 1/S. Against measured couplings, HSE06's median error in size was 7% for nuclei other than transition-metal guests' own, which passed our check, and 39% for those, which missed it: d³ and d⁵ ions were too small, and the d⁷ and d⁸ ions of Co, Ni and Cu too large."], "members": [{"member": "Fe_Si, S = 1", "note": "on the hexagonal site of Si; has opposed spins. In PBEsol this coupling differs between the one k-point and a mesh by 10% of the larger.", "HSE06": -25.9, "DD-PBE0": -18.5, "r²SCAN": -15.0, "PBEsol": -10.9}, {"member": "Os_Si, S = 1", "note": "on the quasi-cubic site of Si; the PAW file's error in its metal's a is large", "HSE06": -15.4, "DD-PBE0": -14.2, "r²SCAN": -7.66, "PBEsol": -10.7}, {"member": "Re_Si, S = 1/2", "note": "on the quasi-cubic site of Si", "HSE06": -21.3, "DD-PBE0": -19.8, "r²SCAN": -17.6, "PBEsol": -16.0}], "agreement": {"margin": 1.0, "all methods": {"on_each_member's_sign": {"agree": 3, "disagree": 0}, "on_each_pair's_order": {"agree": 1, "disagree": 1, "too_close_to_tell": 1}}, "DD-PBE0 against HSE06": {"on_each_member's_sign": {"agree": 3, "disagree": 0}, "on_each_pair's_order": {"agree": 2, "disagree": 1}, "mean_difference": 3.37, "mean_absolute_difference_as_percent_of_the_mean_size": 16.1, "mean_absolute_difference_in_changes_between_members_as_percent_of_their_mean_size": 59.0}, "r²SCAN against HSE06": {"on_each_member's_sign": {"agree": 3, "disagree": 0}, "on_each_pair's_order": {"agree": 2, "disagree": 1}, "mean_difference": 7.45, "mean_absolute_difference_as_percent_of_the_mean_size": 35.7, "mean_absolute_difference_in_changes_between_members_as_percent_of_their_mean_size": 68.6}, "PBEsol against HSE06": {"on_each_member's_sign": {"agree": 3, "disagree": 0}, "on_each_pair's_order": {"agree": 1, "disagree": 1, "too_close_to_tell": 1}, "mean_difference": 8.33, "mean_absolute_difference_as_percent_of_the_mean_size": 39.9, "mean_absolute_difference_in_changes_between_members_as_percent_of_their_mean_size": 98.1}}}, {"quantity": "the principal hyperfine coupling of ²⁹Si, for the shell and along the axis where it's largest in HSE06, in MHz", "methods_and_checks": ["These are calculated by DFT in VASP, in HSE06, a dielectric-dependent PBE0, r²SCAN and PBEsol, all at HSE06's static structure, with no spin–orbit coupling. Even in the hybrids, a small isotropic part can be off by tens of per cent or more for that reason, as each record's tests on radicals show. Each cell has one k-point. For the same spin density a coupling goes as 1/S. Against measured couplings, HSE06's median error in size was 7% for nuclei other than transition-metal guests' own, which passed our check, and 39% for those, which missed it: d³ and d⁵ ions were too small, and the d⁷ and d⁸ ions of Co, Ni and Cu too large."], "members": [{"member": "Fe_Si, S = 1", "note": "on the hexagonal site of Si; has opposed spins", "HSE06": -16.2, "DD-PBE0": -14.3, "r²SCAN": -14.8, "PBEsol": -12.2}, {"member": "Os_Si, S = 1", "note": "on the quasi-cubic site of Si; the PAW file's error in its metal's a is large", "HSE06": -25.7, "DD-PBE0": -26.1, "r²SCAN": -27.8, "PBEsol": -27.1}, {"member": "Re_Si, S = 1/2", "note": "on the quasi-cubic site of Si. In PBEsol this coupling differs between the one k-point and a mesh by 21% of the larger."}]}]}